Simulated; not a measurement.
{"formula": "Fr2PdF4", "space_group": "P4/mmm", "property": "electric field gradients and quadrupole couplings", "method": {"name": "r²SCAN", "program": "dft", "known_error": "In our tests on 74 crystals, 83 quadrupole couplings of various elements lay typically 10% from the measured ones, and within 25% four times in five, though small ones can be far off."}, "notes": ["The gradients are for atoms at rest. Vzz is the tensor's principal value of largest size.", "We haven't compared a gradient at Fr with measurement, so the known error doesn't cover it.", "The values leave out spin–orbit coupling.", "The remaining notes are on the crystal's structure and ground state.", "Nearly all the compounds of Fr from which the hull is built are copies of like elements' compounds, so a missing competing phase is likelier than usual.", "In our tests on compounds of Rh, Ir, Pd, Pt or Au with oxygen or a halogen, the gap in r²SCAN was typically 30 to 50% narrower than HSE06's, which may itself be too wide."], "values": {"sites": {"Fr": {"Vzz_1e21_V_per_m2": 17.4, "asymmetry": 0.35}, "Pd": {"Vzz_1e21_V_per_m2": null}, "F": {"Vzz_1e21_V_per_m2": 14.7, "asymmetry": 0.07, "Vzz_axis": "at right angles to c (towards a neighbouring Pd)"}}}, "structure": {"cell": {"a": 6.668, "c": 4.125}, "sites": [["Fr", "2e", 0, 0.5, 0.5], ["Pd", "1a", 0, 0, 0], ["F", "4j", 0.2093, 0.2093, 0]], "relaxed_in": "r²SCAN", "starting_structure": "a guess, made by putting other elements into another crystal's structure, with its cell estimated from like compounds, by learned potentials and a fit to DFT's volumes"}, "ground_state": {"method": "r²SCAN", "program": "dft", "energy_above_hull_meV_per_atom": 0, "magnetic_order": "none"}, "notes_on_the_results": {"notes": ["In 10²¹ V/m², Vzz comes out as −21.5 (asymmetry 0.00) at Pd. That isn't given as a value, since it's what is left of large parts that cancel, on which our codes have disagreed.", "Among the atoms of F, Vzz lies along 2 different directions.", "By Löwdin's projections, F's p orbital along the axis of Vzz holds 1.75 electrons, and the two across it 1.97 each on average. These counts move charge from anions to cations, so they compare only between sites with like neighbours, and to about 0.03 electron. In our tests such counts followed large changes of a gradient, but not always those of about 10%."]}, "run_times": {"this_property": ["r²SCAN single point with electric field gradients (7 atoms, 192 k-points): 17 s on 4 vCPUs (Intel Xeon).", "r²SCAN single point (7 atoms, 192 k-points): 18 s on 4 vCPUs (Intel Xeon).", "Together these used 2.3 vCPU-minutes."]}}